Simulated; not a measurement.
{"series": "Reactions with Al(N(CH3)2)3 in the gas: exchange of ligands, by its Al–N(CH3)2, at a precursor's C2H5", "what_changes": "the precursor, which may be a fragment of one or the product of its earlier exchanges, and may never have been made", "about": "These values are gathered from the members' own records, and the series may have further members that aren't given here. A pair of members is compared in the methods that have both. The methods disagree on it if two put it in opposite orders, each by more than any stated margin, and it's otherwise too close to tell if one is within that margin. Signs are counted likewise. A percentage is null where the mean size is within the margin. Agreement between methods doesn't show that they're right.", "quantities": [{"quantity": "the reaction's enthalpy at 298 K, in kJ/mol", "methods_and_checks": ["Single points in def2-TZVPD in PySCF, on ωB97X-D3(BJ) structures (or in a few cases ωB97X-V's) that the learned potential OrbMol-v2 proposed, with harmonic thermal terms. Each is one reaction of free molecules in the gas, which was listed by rule, and the pair may react faster in another way. Against measurements on small molecules, ωB97M-V missed three of our five marks. Its reaction enthalpies are off by 7 kJ/mol on average (8%) in 27 cases with no transition metal, which passed, and by 20 (24%) in 14 with one, which missed. Its 16 rates of abstraction are off threefold on average, which passed. Its 12 other rates are off twentyfold, and their changes between like cases by 106%, which missed. The worst are its only two of transition metals: Ti(NMe2)4 with NH3 is ten million times too slow, for no known reason, and Fe(CO)4 with H2, which changes spin, 20,000 times too fast. Its 20 activation energies are off by 7 kJ/mol (42%), which missed. In that order CCSD(T), which lacks that Ti case, is off by 6%, 16%, elevenfold, eightfold and 21%. Four more cases have no calculated rate. Nearly all the rates are of silanes and germanes, and none is of Mo, W, Ru, Rh or Ir, nor of an exchange between centres, a silylation, an addition to an oxo or a transfer of O."], "members": [{"member": "Ru(C2H5)Cp(CO)2 + Al(N(CH3)2)3 → Ru(N(CH3)2)Cp(CO)2 + Al(N(CH3)2)2(C2H5) (Cp is cyclopentadienyl, C5H5)", "ωB97M-V": 108.8, "PW6B95-D3(BJ)": 108.1, "PBE0-D3(BJ)": 106.9, "r²SCAN-D4": 102.1}, {"member": "Zn(C2H5)2 + Al(N(CH3)2)3 → Zn(N(CH3)2)(C2H5) + Al(N(CH3)2)2(C2H5)", "note": "Its own record has doubts.", "ωB97M-V": 49.9, "PW6B95-D3(BJ)": 50.5, "PBE0-D3(BJ)": 47.4, "r²SCAN-D4": 47.9}], "agreement": {"margin": 4.0, "all methods": {"on_each_member's_sign": {"agree": 2, "disagree": 0}, "on_each_pair's_order": {"agree": 1, "disagree": 0}}, "PW6B95-D3(BJ) against ωB97M-V": {"on_each_member's_sign": {"agree": 2, "disagree": 0}, "on_each_pair's_order": {"agree": 1, "disagree": 0}, "mean_difference": -0.05, "mean_absolute_difference_as_percent_of_the_mean_size": 0.8, "mean_absolute_difference_in_changes_between_members_as_percent_of_their_mean_size": 2.2}, "PBE0-D3(BJ) against ωB97M-V": {"on_each_member's_sign": {"agree": 2, "disagree": 0}, "on_each_pair's_order": {"agree": 1, "disagree": 0}, "mean_difference": -2.2, "mean_absolute_difference_as_percent_of_the_mean_size": 2.8, "mean_absolute_difference_in_changes_between_members_as_percent_of_their_mean_size": 1.0}, "r²SCAN-D4 against ωB97M-V": {"on_each_member's_sign": {"agree": 2, "disagree": 0}, "on_each_pair's_order": {"agree": 1, "disagree": 0}, "mean_difference": -4.35, "mean_absolute_difference_as_percent_of_the_mean_size": 5.5, "mean_absolute_difference_in_changes_between_members_as_percent_of_their_mean_size": 8.0}}}]}